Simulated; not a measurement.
{"material": "C2/c LiTa₃O₈(110) on Ama2 Sr₂SnS₄(010)", "family": "junctions of semiconductors and insulators", "design": {"substrate": "Sr2SnS4", "film": "LiTa3O8", "fit": 1}, "method": "One abrupt interface between two stoichiometric slabs in vacuum, at 0 K, with the film strained to the substrate. Indices are on the axes of each space group's standard setting. Each crystal was relaxed beforehand in r²SCAN+rVV10 in VASP. The learned potential PET-MAD ranked its faces and endings, and with D3 chose the arrangement, and but for magnetic metals and some other magnets set the film's thinning and inner displacements and each slab's far face, which DFT holds as they are. r²SCAN+rVV10 in our DFT code (PAW, 480 eV, dipole correction) relaxed up to 6 Å on each side of the interface, and the same atoms of each slab alone, for up to three pairs of endings. The values are those of the pair with the highest work of separation less the cost of its two cuts, which is the potential's less what the bare slabs gain in DFT. Band edges are those of the unstrained bulk crystals in HSE06, plus any spin–orbit shift from r²SCAN in VASP, lined up by the atoms' potentials in each slab's middle, and followed to the interface along any field there.", "check_against_measurements": {"summary": "The valence offsets were compared with published measurements on 103 pairs, whatever face was measured, and the conduction offsets on 40, many of them derived from measured gaps. They were 0.91 and 0.93 eV off (root mean square). Half of the valence offsets were within 0.38 eV, but 19 missed by over 1 eV, and the worst by 3.9 eV. Sorted afterwards, those with a face that is said to be made neutral by a partly filled plane, or with a warning of a field, did no better than predicting no change, and those with a gap of over 6 eV were about 1.2 eV off. The work and the dipole are unchecked. About a fifth of the library was added after this comparison: most of its magnets, ordered alloys and semimetals, every crystal of over 24 atoms, and those with Pr, Nd or a noble gas.", "properties": {"valence offset": {"bar": "missed, with a mean error in a change of 0.92 eV, against a bar of 0.35 and 1.76 for predicting no change", "least_change_taken_as_resolved": "0.95 eV"}, "conduction offset": {"bar": "missed, with a mean error in a change of 0.70 eV, against a bar of 0.35 and 1.42 for predicting no change", "least_change_taken_as_resolved": "0.95 eV"}}}, "warnings": ["Nothing tests how far the two crystals would react in time, or whether this interface could be grown. Other faces, endings or oxygen contents can give very different values."], "caution": "Some of these results are doubtful; see the notes after them.", "substrate": {"formula": "Sr2SnS4", "space_group": "Ama2", "lattice_lengths_A": [9.994, 10.327, 7.275], "face": "(010)", "cells_in_the_ending": 1, "outer_planes_before_relaxing": "Sr, S₂ at 0.7 Å, Sr at 2.0 Å, SnS₂ at 2.3 Å (the cut goes through a plane of Sr₂, and leaves it partly filled, with Sr)", "on_the_relaxed_bare_face": "each element's outermost atom lies at a depth of 0.0 Å for Sr, 0.0 Å for S and 1.7 Å for Sn", "hse06_gap_eV": 3.59, "r2scan_rvv10_gap_without_spin_orbit_coupling_eV": 3.03, "spin_orbit_coupling_included": true, "bare_ionisation_energy_eV": 5.41, "bare_electron_affinity_eV": 1.83}, "film": {"formula": "LiTa3O8", "space_group": "C2/c", "lattice_lengths_A": [9.385, 11.5, 5.027], "face": "(110)", "cells_in_the_ending": 1, "outer_planes_before_relaxing": "O, O at 1.3 Å, LiTaO at 1.8 Å, O at 2.1 Å (the cut goes through a plane of O₂, and leaves it partly filled, with O)", "on_the_relaxed_bare_face": "each element's outermost atom lies at a depth of 0.0 Å for O, 1.6 Å for Ta and 2.2 Å for Li", "note": "The lattice lengths are the unstrained crystal's, and the bare levels the strained film's.", "hse06_gap_eV": 4.91, "r2scan_rvv10_gap_without_spin_orbit_coupling_eV": 3.9, "spin_orbit_coupling_included": true, "bare_ionisation_energy_eV": 10.0, "bare_electron_affinity_eV": 5.1}, "fit": "2 cells of LiTa₃O₈(110) on 1 of Sr₂SnS₄(010), with [1-10] along [001], in 72.7 Å² and 200 atoms; the film is strained by −0.5% and −2.1% in the plane and +1.1% along its normal", "values": {"valence_offset_eV": -2.28, "conduction_offset_eV": -0.96, "work_of_separation_J_per_m2": 0.92, "shortest_distance_across_A": 2.36, "interface_dipole_eV": 2.31, "alignment": "staggered (type II), with the lower conduction edge in LiTa₃O₈ and the higher valence edge in Sr₂SnS₄"}, "standard_errors": {"work_of_separation_J_per_m2": 0.02, "valence_offset_eV": 0.09, "conduction_offset_eV": 0.09, "interface_dipole_eV": 1.27, "shortest_distance_across_A": 0.02}, "definitions": {"valence_offset_eV": "The film's valence edge less the substrate's.", "conduction_offset_eV": "The film's conduction edge less the substrate's.", "work_of_separation_J_per_m2": "The energy to part the interface into two relaxed slabs, with the film still strained.", "shortest_distance_across_A": "The shortest distance between an atom of the substrate and one of the film.", "interface_dipole_eV": "How far joining raises the film's levels against the substrate's, from where a common vacuum level puts them.", "standard_errors": "Rough allowances for tied endings, a field in a slab, charge in r²SCAN's bands or a semimetal's gap on the k-mesh. They aren't statistical, and leave out the method's own error."}, "search": ["the learned potential PET-MAD, with D3's dispersion, relaxed 64 placings of 2 pairs of endings, and has a work of separation of 0.97 J/m² for this one", "Sr₂SnS₄ ends, before relaxing and in one cell of its face, in Sr, S₂ at 0.7 Å, Sr at 2.0 Å, SnS₂ at 2.3 Å (the cut goes through a plane of Sr₂, and leaves it partly filled, with Sr)", "LiTa₃O₈ ends, before relaxing and in one cell of its face, in O, O at 1.3 Å, LiTaO at 1.8 Å, O at 2.1 Å (the cut goes through a plane of O₂, and leaves it partly filled, with O)"], "other_endings": ["in the same DFT with LiTa₃O₈ ending in Li, O at 0.6 Å, O at 1.8 Å, TaO at 2.4 Å (the cut goes through a plane of O₂, and leaves it partly filled, with O), which ranks 0.08 J/m² behind: valence offset −2.10 eV, conduction offset −0.78 eV, dipole −0.23 eV and work of separation 0.88 J/m², with a bare ionisation energy of 7.28 eV for LiTa₃O₈ and O–Sr nearest across (its joined cell's furthest atom, of O, moved 2.25 Å; less sure, for a rearranged joined cell)", "another pair of endings ties with the first, in this ranking or in the potential's alone, so its values could have come first"], "bonding": "shortest distance across 2.36 Å (O–Sr, the film's atom first); contacts within 1.17 times their covalent radii and 0.7 Å of both atoms' shortest: O–Sr 5.5 per nm² at 2.36–2.88 Å, Li–S 1.4 per nm² at 2.37 Å, Ta–S 1.4 per nm² at 2.47 Å", "structure": {"cell_A": [[7.275, 0.0, 0.0], [0.0, 9.994, 0.0], [0.0, 0.0, 57.6]], "symbols": "Sr S S Sr Sn S S S S Sn Sr S S Sr Sr S S Sr Sn S S S S Sn Sr S S Sr Sr S S Sr Sn S S S S Sn Sr S S Sr Sr S S Sr Sn S S S S Sn Sr S S Sr O O Ta Li O O O O Ta Ta O O O O Ta Ta O O O O Li Ta O O O O Ta Li O O O O Ta Ta O O O O Ta Ta O O O O Li Ta O O O O Ta Li O O O O Ta Ta O O O O Ta Ta O O O O Li Ta O O O O Ta Li O O O O Ta Ta O O O O Ta Ta O O O O Li Ta O O O O Ta Li O O O O Ta Ta O O O O Ta Ta O O O O Li Ta O O O O Ta Li O O O O Ta Ta O O O O Ta Ta O O O O Li Ta O O", "substrate_atoms": 56, "positions_from_the_learned_potential_A": [[0.21, 0.11, 7.05], [5.87, 2.49, 7.16], [1.17, 7.4, 7.09], [3.7, 7.24, 8.57], [4.1, 2.5, 8.74], [2.45, 0.71, 8.76], [2.7, 4.45, 8.8], [5.86, 9.2, 9.21], [5.97, 5.47, 9.51], [0.11, 7.33, 9.27], [0.35, 2.99, 9.68], [5.09, 2.35, 10.95], [1.84, 7.45, 10.95], [3.58, 9.96, 11.61], [3.78, 4.91, 11.69], [1.9, 2.5, 12.26], [4.98, 7.5, 12.35], [0.28, 7.5, 13.59], [0.2, 2.5, 13.93], [6.07, 0.55, 13.96], [6.07, 4.45, 13.96], [2.44, 9.45, 14.45], [2.44, 5.55, 14.45], [3.83, 7.5, 14.48], [3.92, 2.5, 14.82], [1.34, 2.5, 16.07], [5.54, 7.5, 16.16], [7.27, 0.0, 16.79], [7.27, 5.0, 16.79], [5.54, 2.5, 17.42], [1.34, 7.5, 17.51], [3.92, 7.5, 18.76], [3.83, 2.5, 19.09], [2.44, 0.55, 19.12], [2.44, 4.45, 19.12], [6.07, 9.45, 19.62], [6.07, 5.55, 19.62], [0.2, 7.5, 19.65], [0.28, 2.5, 19.99], [4.98, 2.5, 21.23], [1.9, 7.5, 21.32], [3.74, 9.95, 21.95], [3.56, 4.95, 22.03], [1.92, 2.44, 22.55], [4.99, 7.38, 22.81], [0.32, 7.88, 23.95], [0.16, 2.32, 24.17], [6.02, 0.43, 24.04], [5.97, 4.26, 24.0], [2.56, 9.56, 24.8], [2.28, 5.73, 24.96], [3.82, 7.56, 24.93], [3.92, 2.31, 25.14], [1.31, 2.46, 26.29], [5.64, 7.66, 26.55], [6.92, 4.76, 26.65], [0.11, 9.44, 50.55], [5.98, 6.65, 49.21], [6.95, 0.02, 49.0], [3.38, 0.11, 48.33], [5.12, 9.19, 48.56], [1.35, 0.97, 48.44], [0.18, 8.4, 47.76], [3.58, 6.95, 47.73], [5.39, 7.56, 47.64], [1.72, 7.39, 47.25], [6.31, 0.95, 46.67], [2.59, 9.12, 46.7], [5.36, 8.4, 45.85], [1.59, 6.56, 45.6], [6.11, 9.97, 45.05], [2.6, 9.87, 44.9], [4.25, 0.72, 44.84], [0.58, 9.05, 44.79], [6.68, 6.55, 44.0], [2.85, 8.3, 43.93], [4.64, 7.4, 43.66], [1.08, 7.41, 43.6], [1.96, 0.79, 43.21], [5.62, 9.17, 43.13], [0.83, 8.1, 41.89], [4.5, 6.49, 41.81], [5.37, 9.87, 41.42], [1.81, 9.87, 41.36], [3.6, 8.97, 41.09], [7.05, 0.72, 41.02], [5.89, 8.22, 40.27], [2.19, 6.57, 40.2], [3.86, 7.38, 40.09], [0.33, 7.34, 40.06], [4.84, 0.72, 39.36], [1.13, 8.96, 39.29], [3.86, 8.24, 38.38], [0.16, 6.48, 38.31], [4.66, 9.86, 37.61], [1.14, 9.82, 37.58], [2.81, 0.64, 37.48], [6.38, 8.98, 37.41], [5.22, 6.48, 36.65], [1.39, 8.23, 36.58], [3.18, 7.32, 36.31], [6.9, 7.33, 36.25], [0.5, 0.71, 35.86], [4.16, 9.09, 35.78], [6.65, 8.03, 34.55], [3.04, 6.42, 34.46], [3.91, 9.79, 34.07], [0.35, 9.8, 34.01], [2.15, 8.89, 33.75], [5.59, 0.65, 33.67], [4.43, 8.13, 32.95], [0.72, 6.44, 32.81], [2.36, 7.33, 32.78], [6.14, 7.27, 32.73], [3.36, 0.61, 31.98], [7.1, 8.84, 31.99], [2.42, 8.08, 31.03], [5.86, 6.42, 30.98], [3.23, 9.73, 30.14], [6.94, 9.67, 30.26], [1.41, 0.36, 29.92], [5.04, 8.9, 30.36], [3.7, 6.1, 29.19], [7.06, 8.12, 29.18], [1.88, 7.25, 29.26], [5.13, 7.41, 28.98], [6.44, 0.7, 28.56], [3.44, 8.53, 28.62], [0.11, 4.44, 50.55], [5.98, 1.66, 49.21], [6.95, 5.02, 49.0], [3.38, 5.11, 48.33], [5.12, 4.19, 48.56], [1.35, 5.97, 48.44], [0.18, 3.4, 47.76], [3.58, 1.95, 47.73], [5.39, 2.56, 47.64], [1.72, 2.39, 47.25], [6.31, 5.95, 46.67], [2.59, 4.12, 46.7], [5.36, 3.4, 45.85], [1.59, 1.56, 45.6], [6.11, 4.97, 45.05], [2.6, 4.87, 44.9], [4.25, 5.72, 44.84], [0.58, 4.05, 44.79], [6.68, 1.56, 44.0], [2.85, 3.3, 43.93], [4.64, 2.4, 43.66], [1.08, 2.41, 43.6], [1.96, 5.78, 43.21], [5.62, 4.17, 43.13], [0.83, 3.1, 41.89], [4.5, 1.49, 41.81], [5.37, 4.87, 41.42], [1.81, 4.88, 41.36], [3.6, 3.97, 41.09], [7.05, 5.72, 41.02], [5.89, 3.22, 40.27], [2.19, 1.57, 40.2], [3.86, 2.38, 40.09], [0.33, 2.34, 40.06], [4.84, 5.71, 39.36], [1.13, 3.96, 39.29], [3.86, 3.24, 38.38], [0.16, 1.49, 38.31], [4.66, 4.86, 37.61], [1.14, 4.82, 37.58], [2.81, 5.63, 37.48], [6.38, 3.98, 37.41], [5.22, 1.48, 36.65], [1.39, 3.23, 36.58], [3.18, 2.33, 36.31], [6.9, 2.33, 36.25], [0.5, 5.71, 35.86], [4.16, 4.1, 35.78], [6.65, 3.03, 34.55], [3.04, 1.42, 34.46], [3.91, 4.79, 34.07], [0.35, 4.8, 34.01], [2.15, 3.9, 33.75], [5.59, 5.64, 33.67], [4.42, 3.16, 32.88], [0.74, 1.51, 32.84], [2.44, 2.26, 32.74], [6.16, 2.25, 32.7], [3.41, 5.65, 32.07], [6.91, 3.89, 31.9], [2.37, 3.11, 30.98], [6.03, 1.38, 30.98], [3.22, 4.75, 30.47], [6.88, 4.79, 30.21], [1.39, 5.39, 29.98], [4.85, 3.82, 30.04], [3.77, 1.31, 29.19], [7.15, 3.27, 29.08], [0.98, 1.67, 28.51], [5.4, 2.25, 28.81], [6.18, 5.75, 28.65], [5.1, 2.94, 27.17]], "relaxed_positions_A": [[0.21, 0.11, 7.05], [5.87, 2.49, 7.16], [1.17, 7.4, 7.09], [3.7, 7.24, 8.57], [4.1, 2.5, 8.74], [2.45, 0.71, 8.76], [2.7, 4.45, 8.8], [5.86, 9.2, 9.21], [5.97, 5.47, 9.51], [0.11, 7.33, 9.27], [0.35, 2.99, 9.68], [5.09, 2.35, 10.95], [1.84, 7.45, 10.95], [3.58, 9.96, 11.61], [3.78, 4.91, 11.69], [1.9, 2.5, 12.26], [4.98, 7.5, 12.35], [0.28, 7.5, 13.59], [0.2, 2.5, 13.93], [6.07, 0.55, 13.96], [6.07, 4.45, 13.96], [2.44, 9.45, 14.45], [2.44, 5.55, 14.45], [3.83, 7.5, 14.48], [3.92, 2.5, 14.82], [1.34, 2.5, 16.07], [5.54, 7.5, 16.16], [7.27, 0.0, 16.79], [7.27, 5.0, 16.79], [5.54, 2.5, 17.42], [1.34, 7.5, 17.51], [3.92, 7.5, 18.76], [3.83, 2.5, 19.09], [2.44, 0.55, 19.12], [2.44, 4.45, 19.12], [6.07, 9.45, 19.62], [6.07, 5.55, 19.62], [0.2, 7.5, 19.65], [0.28, 2.5, 19.99], [4.98, 2.5, 21.23], [1.9, 7.5, 21.32], [3.74, 9.95, 21.92], [3.58, 4.96, 21.99], [1.93, 2.45, 22.56], [4.99, 7.38, 22.83], [0.33, 7.86, 23.93], [0.16, 2.33, 24.16], [6.02, 0.44, 24.05], [6.0, 4.29, 24.02], [2.55, 9.58, 24.8], [2.31, 5.73, 25.03], [3.81, 7.59, 24.92], [3.92, 2.33, 25.12], [1.3, 2.47, 26.29], [5.64, 7.69, 26.55], [6.93, 4.77, 26.67], [0.13, 9.43, 50.59], [5.99, 6.64, 49.25], [6.96, 0.01, 49.04], [3.39, 0.1, 48.37], [5.13, 9.18, 48.6], [1.36, 0.96, 48.48], [0.2, 8.39, 47.8], [3.6, 6.94, 47.77], [5.4, 7.55, 47.68], [1.74, 7.38, 47.29], [6.33, 0.94, 46.71], [2.6, 9.11, 46.74], [5.37, 8.39, 45.88], [1.61, 6.55, 45.64], [6.13, 9.96, 45.09], [2.61, 9.86, 44.94], [4.26, 0.71, 44.88], [0.6, 9.04, 44.83], [6.7, 6.54, 44.04], [2.87, 8.29, 43.96], [4.66, 7.39, 43.7], [1.1, 7.4, 43.64], [1.98, 0.78, 43.25], [5.64, 9.16, 43.16], [0.85, 8.09, 41.93], [4.51, 6.48, 41.85], [5.39, 9.86, 41.46], [1.83, 9.86, 41.4], [3.62, 8.96, 41.13], [7.07, 0.71, 41.06], [5.91, 8.21, 40.31], [2.2, 6.56, 40.23], [3.88, 7.37, 40.13], [0.35, 7.32, 40.1], [4.85, 0.71, 39.4], [1.15, 8.94, 39.33], [3.88, 8.23, 38.42], [0.18, 6.47, 38.35], [4.68, 9.85, 37.65], [1.15, 9.81, 37.62], [2.83, 0.63, 37.52], [6.4, 8.97, 37.45], [5.24, 6.47, 36.69], [1.41, 8.22, 36.62], [3.2, 7.31, 36.35], [6.92, 7.32, 36.29], [0.52, 0.7, 35.9], [4.18, 9.08, 35.82], [6.66, 8.02, 34.59], [3.05, 6.4, 34.5], [3.93, 9.78, 34.11], [0.37, 9.79, 34.05], [2.16, 8.88, 33.78], [5.61, 0.64, 33.71], [4.45, 8.12, 32.98], [0.75, 6.44, 32.85], [2.39, 7.33, 32.81], [6.17, 7.25, 32.75], [3.37, 0.6, 32.02], [7.09, 8.83, 32.02], [2.43, 8.07, 31.06], [5.88, 6.41, 31.03], [3.23, 9.73, 30.15], [6.93, 9.68, 30.29], [1.4, 0.36, 29.95], [5.03, 8.9, 30.37], [3.7, 6.14, 29.23], [7.06, 8.11, 29.21], [1.89, 7.25, 29.25], [5.14, 7.43, 28.95], [6.42, 0.7, 28.59], [3.42, 8.56, 28.62], [0.13, 4.43, 50.59], [5.99, 1.64, 49.25], [6.96, 5.0, 49.04], [3.39, 5.1, 48.37], [5.13, 4.18, 48.6], [1.36, 5.95, 48.48], [0.2, 3.39, 47.8], [3.6, 1.94, 47.77], [5.4, 2.55, 47.68], [1.74, 2.38, 47.29], [6.33, 5.94, 46.71], [2.6, 4.11, 46.74], [5.37, 3.39, 45.88], [1.61, 1.55, 45.64], [6.13, 4.96, 45.09], [2.61, 4.86, 44.94], [4.26, 5.71, 44.88], [0.6, 4.04, 44.83], [6.7, 1.55, 44.04], [2.87, 3.29, 43.96], [4.66, 2.39, 43.7], [1.1, 2.4, 43.64], [1.98, 5.77, 43.25], [5.64, 4.16, 43.16], [0.85, 3.09, 41.93], [4.51, 1.48, 41.85], [5.39, 4.86, 41.46], [1.83, 4.87, 41.4], [3.62, 3.96, 41.13], [7.07, 5.71, 41.06], [5.91, 3.21, 40.31], [2.2, 1.56, 40.23], [3.88, 2.37, 40.13], [0.35, 2.33, 40.1], [4.85, 5.7, 39.4], [1.15, 3.95, 39.33], [3.88, 3.23, 38.42], [0.18, 1.48, 38.35], [4.68, 4.85, 37.65], [1.15, 4.81, 37.62], [2.83, 5.62, 37.52], [6.4, 3.97, 37.45], [5.24, 1.47, 36.69], [1.41, 3.22, 36.62], [3.2, 2.32, 36.35], [6.92, 2.32, 36.29], [0.52, 5.7, 35.9], [4.18, 4.09, 35.82], [6.66, 3.02, 34.59], [3.05, 1.41, 34.5], [3.93, 4.78, 34.11], [0.37, 4.79, 34.05], [2.16, 3.89, 33.78], [5.61, 5.63, 33.71], [4.45, 3.14, 32.93], [0.76, 1.51, 32.87], [2.47, 2.26, 32.77], [6.19, 2.24, 32.73], [3.42, 5.63, 32.1], [6.9, 3.88, 31.92], [2.38, 3.13, 31.04], [6.03, 1.38, 31.02], [3.21, 4.77, 30.48], [6.87, 4.79, 30.22], [1.38, 5.39, 30.0], [4.84, 3.84, 30.06], [3.76, 1.33, 29.24], [7.14, 3.26, 29.11], [0.95, 1.64, 28.48], [5.39, 2.25, 28.83], [6.17, 5.75, 28.67], [5.08, 2.94, 27.19]], "largest_force_eV_per_A": 0.019}, "notes_on_the_results": {"warnings": ["Sr₂SnS₄'s bare levels, and so the dipole, are those of its partly filled plane, and may be far from a real surface's. So may the line-up, where the crystals hardly bond.", "LiTa₃O₈'s bare levels, and so the dipole, are those of its partly filled plane, and may be far from a real surface's. So may the line-up, where the crystals hardly bond.", "The joined cell has rearranged, moving an atom of O in LiTa₃O₈ by 2.3 Å, and another search could end elsewhere."]}, "run_times": ["structure search with the learned potential PET-MAD and D3 (200 atoms): 852 s on 16 vCPUs (AMD EPYC).", "r²SCAN+rVV10 potentials and edges of a bulk crystal in our DFT code, 2 runs (14 to 24 atoms): 10 s each on 16 vCPUs (AMD EPYC).", "HSE06 band edges of a bulk crystal in our DFT code (14 atoms): 14 s on 16 vCPUs (AMD EPYC).", "HSE06 band edges of a bulk crystal in our DFT code (24 atoms): 12 s on 60 vCPUs (AMD EPYC).", "r²SCAN+rVV10 relaxation of a slab in our DFT code, 5 runs (56 to 200 atoms): 52 to 511 s each on 16 vCPUs (AMD EPYC, Intel Xeon).", "r²SCAN+rVV10 single point of a slab in our DFT code, 5 runs (56 to 200 atoms): 22 to 305 s each on 16 vCPUs (AMD EPYC, Intel Xeon)."]}